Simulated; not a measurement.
{"material": "C2/m Al₂O₃(100) on I4₁/amd NbBO₄(110)", "family": "junctions of semiconductors and insulators", "design": {"substrate": "NbBO4", "film": "Al2O3 C2/m", "fit": 1}, "method": "One abrupt interface between two stoichiometric slabs in vacuum, at 0 K, with the film strained to the substrate. Indices are on the axes of each space group's standard setting. Each crystal was relaxed beforehand in r²SCAN+rVV10 in VASP. The learned potential PET-MAD ranked its faces and endings, and with D3 chose the arrangement, and but for magnetic metals and some other magnets set the film's thinning and inner displacements and each slab's far face, which DFT holds as they are. r²SCAN+rVV10 in our DFT code (PAW, 480 eV, dipole correction) relaxed up to 6 Å on each side of the interface, and the same atoms of each slab alone, for up to three pairs of endings. The values are those of the pair with the highest work of separation less the cost of its two cuts, which is the potential's less what the bare slabs gain in DFT. That pair's bare substrate is then looked up in a table, made once beforehand, of the slabs that this library's calculations relaxed for the same cut of that face. The lowest in the same cell and on the same k-mesh is taken, unless one on another mesh, or in a smaller cell that tiles this one, is clearly lower. Any with more paired anions is passed over. The table's slab is run as it stands, in this cell and on this k-mesh, and here it's 0.06 J/m² lower than the search's own. So the work of separation, the substrate's bare levels and the dipole are that slab's. The bare film is the search's own, and may not be its lowest. The field that carries the joined cell's band edges to the interface is still fitted with the search's own slab. Band edges are those of the unstrained bulk crystals in HSE06, plus any spin–orbit shift, lined up by the atoms' potentials in each slab's middle, and followed to the interface along any field there. The spin–orbit shifts of NbBO₄ are from r²SCAN in VASP.", "check_against_measurements": {"summary": "The valence offsets were compared with published measurements on 103 pairs, whatever face was measured, and the conduction offsets on 40, many of them derived from measured gaps. They were 0.91 and 0.93 eV off (root mean square). Half of the valence offsets were within 0.38 eV, but 19 missed by over 1 eV, and the worst by 3.9 eV. Sorted afterwards, those with a face that is said to be made neutral by a partly filled plane, or with a warning of a field, did no better than predicting no change, and those with a gap of over 6 eV were about 1.2 eV off. The work and the dipole are unchecked. About a fifth of the library was added after this comparison: most of its magnets, ordered alloys and semimetals, every crystal of over 24 atoms, and those with Pr, Nd or a noble gas.", "properties": {"valence offset": {"bar": "missed, with a mean error in a change of 0.92 eV, against a bar of 0.35 and 1.76 for predicting no change", "least_change_taken_as_resolved": "0.95 eV"}, "conduction offset": {"bar": "missed, with a mean error in a change of 0.70 eV, against a bar of 0.35 and 1.42 for predicting no change", "least_change_taken_as_resolved": "0.95 eV"}}}, "known_limit": "Our DFT code often warns that a k-mesh, which is shifted off Γ, lacks the crystal's symmetry. For 107 bulk crystals with that warning, the HSE06 gaps were within 0.1 eV of VASP's. Its effect on the slabs is untested.", "warnings": ["Nothing tests how far the two crystals would react in time, or whether this interface could be grown. Other faces, endings or oxygen contents can give very different values."], "caution": "Some of these results are doubtful; see the notes after them.", "substrate": {"formula": "NbBO4", "space_group": "I4_1/amd", "lattice_lengths_A": [6.216, 6.216, 5.482], "face": "(110)", "cells_in_the_ending": 1, "outer_planes_before_relaxing": "O₂, NbB at 0.8 Å, O₂ at 1.6 Å, O₂ at 2.2 Å", "on_the_relaxed_bare_face": "each element's outermost atom lies at a depth of 0.0 Å for O, 0.9 Å for B and 1.4 Å for Nb", "hse06_gap_eV": 4.3, "r2scan_rvv10_gap_without_spin_orbit_coupling_eV": 3.18, "spin_orbit_coupling_included": true, "bare_ionisation_energy_eV": 9.61, "bare_electron_affinity_eV": 5.31}, "film": {"formula": "Al2O3", "space_group": "C2/m", "lattice_lengths_A": [11.754, 2.903, 5.61], "face": "(100)", "cells_in_the_ending": 1, "outer_planes_before_relaxing": "AlO₂, Al at 0.9 Å, O₂ at 2.0 Å", "on_the_relaxed_bare_face": "each element's outermost atom lies at a depth of 0.0 Å for O and 0.2 Å for Al", "note": "The lattice lengths are the unstrained crystal's, and the bare levels the strained film's.", "hse06_gap_eV": 6.64, "r2scan_rvv10_gap_without_spin_orbit_coupling_eV": 5.57, "spin_orbit_coupling_included": false, "bare_ionisation_energy_eV": 7.93, "bare_electron_affinity_eV": 1.29}, "fit": "3 cells of Al₂O₃(100) on 2 of NbBO₄(110), with [001] along [001], in 48.2 Å² and 216 atoms; the film is strained by +0.9% and −2.3% in the plane and +0.9% along its normal", "values": {"valence_offset_eV": 1.42, "conduction_offset_eV": 3.75, "work_of_separation_J_per_m2": 0.61, "shortest_distance_across_A": 1.94, "interface_dipole_eV": -0.26, "alignment": "staggered (type II), with the lower conduction edge in NbBO₄ and the higher valence edge in Al₂O₃"}, "standard_errors": {}, "definitions": {"valence_offset_eV": "The film's valence edge less the substrate's.", "conduction_offset_eV": "The film's conduction edge less the substrate's.", "work_of_separation_J_per_m2": "The energy to part the interface into two relaxed slabs, with the film still strained.", "shortest_distance_across_A": "The shortest distance between an atom of the substrate and one of the film.", "interface_dipole_eV": "How far joining raises the film's levels against the substrate's, from where a common vacuum level puts them."}, "search": ["the learned potential PET-MAD, with D3's dispersion, relaxed 32 placings, and has a work of separation of 0.57 J/m² for this one, against its own bare slabs", "NbBO₄ ends, before relaxing and in one cell of its face, in O₂, NbB at 0.8 Å, O₂ at 1.6 Å, O₂ at 2.2 Å", "Al₂O₃ ends, before relaxing and in one cell of its face, in AlO₂, Al at 0.9 Å, O₂ at 2.0 Å"], "other_endings": [], "bonding": "shortest distance across 1.94 Å (Al–O, the film's atom first); contacts within 1.17 times their covalent radii and 0.7 Å of both atoms' shortest: Al–O 4.1 per nm² at 1.94 Å, O–Nb 2.1 per nm² at 2.61 Å", "structure": {"cell_A": [[2.901, 4.652, 0.0], [-7.459, 4.652, 0.0], [0.0, 0.0, 53.76]], "symbols": "O O Nb B O O O O Nb B O O O O Nb B O O O O Nb B O O O O Nb B O O O O Nb B O O O O Nb B O O O O Nb B O O O O Nb B O O O O Nb B O O O O Nb B O O O O Nb B O O O O Nb B O O O O Nb B O O O O Nb B O O O O Nb B O O O O Al Al O O Al Al O O O O Al Al O O Al Al O O O O Al Al O O Al Al O O O O Al Al O O Al Al O O O O Al Al O O Al Al O O O O Al Al O O Al Al O O O O Al Al O O Al Al O O O O Al Al O O Al Al O O O O Al Al O O Al Al O O O O Al Al O O Al Al O O O O Al Al O O Al Al O O O O Al Al O O Al Al O O", "substrate_atoms": 96, "positions_from_the_learned_potential_A": [[-3.56, 5.7, 6.85], [-0.98, 3.6, 6.84], [0.31, 4.65, 7.82], [-3.42, 6.98, 7.59], [-4.66, 6.71, 8.46], [0.09, 2.6, 8.47], [-6.27, 5.02, 9.17], [1.71, 4.28, 9.18], [1.45, 2.33, 9.93], [-0.0, 0.0, 9.97], [-0.15, 1.22, 10.74], [-4.4, 8.08, 10.73], [0.47, 3.43, 11.35], [-5.03, 5.88, 11.35], [-3.42, 6.98, 12.14], [0.31, 4.65, 12.14], [-0.86, 4.25, 12.92], [-3.7, 5.05, 12.92], [-4.84, 7.38, 13.55], [0.28, 1.93, 13.55], [-4.56, 9.3, 14.33], [1.45, 2.33, 14.33], [1.29, 3.55, 15.12], [-5.85, 5.75, 15.12], [-3.26, 5.75, 15.75], [-1.3, 3.55, 15.75], [0.31, 4.65, 16.53], [-3.42, 6.98, 16.53], [-4.59, 6.58, 17.32], [0.03, 2.72, 17.32], [-6.29, 5.05, 17.94], [1.73, 4.25, 17.94], [-6.01, 6.98, 18.73], [-4.56, 9.3, 18.73], [-0.16, 1.22, 19.51], [-4.4, 8.08, 19.52], [0.47, 3.43, 20.14], [-5.04, 5.88, 20.17], [-3.42, 6.98, 20.93], [0.32, 4.65, 20.9], [-0.87, 4.27, 21.68], [-3.67, 5.05, 21.74], [-4.78, 7.28, 22.4], [0.2, 1.95, 22.36], [2.79, 4.6, 23.12], [1.4, 2.29, 23.17], [1.35, 3.57, 23.83], [-6.05, 5.69, 23.95], [-1.28, 1.04, 6.85], [-3.26, 8.26, 6.84], [-4.87, 4.65, 7.82], [-1.14, 2.32, 7.59], [-2.38, 2.06, 8.46], [-2.19, 7.25, 8.47], [-1.09, 5.02, 9.17], [-3.47, 4.28, 9.18], [-3.73, 2.33, 9.93], [-2.28, 4.65, 9.97], [-2.43, 5.87, 10.74], [-2.12, 3.43, 10.73], [-4.71, 3.43, 11.35], [0.15, 5.88, 11.35], [-1.14, 2.33, 12.14], [-4.87, 4.65, 12.14], [-6.04, 4.25, 12.92], [1.48, 5.05, 12.92], [-2.56, 2.72, 13.55], [-2.0, 6.58, 13.55], [-2.28, 4.65, 14.33], [-0.83, 6.98, 14.33], [-3.89, 3.55, 15.12], [-0.67, 5.75, 15.12], [-0.98, 1.1, 15.75], [-3.58, 8.21, 15.75], [-4.87, 4.65, 16.53], [-1.14, 2.33, 16.53], [-2.31, 1.93, 17.32], [-2.25, 7.38, 17.32], [-1.11, 5.05, 17.94], [-3.45, 4.25, 17.94], [-0.83, 6.98, 18.73], [-2.28, 4.65, 18.73], [-2.44, 5.88, 19.52], [-2.12, 3.43, 19.51], [-4.7, 3.43, 20.17], [0.16, 5.87, 20.13], [-1.14, 2.32, 20.91], [-4.87, 4.65, 20.96], [-6.07, 4.26, 21.74], [1.49, 5.03, 21.69], [-2.49, 2.7, 22.34], [-2.06, 6.68, 22.4], [-2.18, 4.7, 23.09], [-3.69, 2.36, 23.16], [-3.66, 3.61, 23.96], [-0.74, 5.73, 23.82], [-1.23, 2.13, 46.92], [0.4, 4.75, 46.89], [2.28, 4.99, 46.67], [-0.42, 3.44, 46.04], [0.81, 2.64, 45.03], [2.29, 5.02, 44.85], [1.03, 5.76, 43.89], [0.86, 2.73, 43.14], [0.22, 4.47, 43.07], [-1.08, 2.37, 42.94], [0.77, 2.58, 41.2], [-3.03, 2.02, 41.04], [-1.18, 2.22, 41.03], [1.55, 3.84, 40.2], [0.28, 4.58, 39.23], [-1.11, 2.33, 39.16], [0.11, 1.52, 38.19], [0.36, 4.69, 37.36], [2.21, 4.89, 37.34], [-1.6, 4.33, 37.19], [0.27, 4.54, 35.44], [-1.05, 2.43, 35.29], [0.8, 2.63, 35.27], [1.04, 5.79, 34.44], [2.26, 4.98, 33.47], [0.87, 2.74, 33.4], [-0.39, 3.48, 32.43], [-0.56, 0.44, 31.61], [-1.2, 2.19, 31.59], [0.38, 4.73, 31.44], [2.25, 4.94, 29.69], [-1.57, 4.38, 29.57], [0.28, 4.58, 29.5], [0.16, 1.55, 28.73], [-1.14, 2.29, 27.83], [0.34, 4.66, 27.62], [-0.91, 5.41, 26.62], [-1.12, 2.32, 26.04], [-1.68, 4.14, 25.58], [-2.93, 2.09, 25.93], [-3.72, 3.68, 46.92], [-2.09, 6.3, 46.89], [-0.21, 6.55, 46.67], [-2.91, 4.99, 46.04], [-1.68, 4.19, 45.03], [-0.2, 6.57, 44.85], [-1.46, 7.31, 43.89], [-1.62, 4.28, 43.14], [-2.26, 6.02, 43.07], [-3.57, 3.92, 42.94], [-1.71, 4.13, 41.2], [-5.52, 3.57, 41.04], [-3.67, 3.77, 41.03], [-0.94, 5.39, 40.2], [-2.21, 6.13, 39.23], [-3.59, 3.88, 39.16], [-2.37, 3.07, 38.19], [-2.13, 6.24, 37.36], [-0.28, 6.44, 37.34], [-4.08, 5.88, 37.19], [-2.22, 6.09, 35.44], [-3.54, 3.98, 35.29], [-1.69, 4.18, 35.27], [-1.45, 7.34, 34.44], [-0.22, 6.53, 33.47], [-1.61, 4.29, 33.4], [-2.88, 5.03, 32.43], [-3.05, 1.99, 31.61], [-3.69, 3.74, 31.59], [-2.1, 6.28, 31.44], [-0.26, 6.48, 29.7], [-4.05, 5.94, 29.55], [-2.2, 6.12, 29.5], [-2.4, 3.1, 28.73], [-3.62, 3.87, 27.73], [-2.13, 6.2, 27.63], [-3.4, 6.98, 26.68], [-3.68, 3.82, 25.85], [-4.14, 5.67, 25.77], [-5.57, 3.62, 25.74], [-6.21, 5.24, 46.92], [-4.58, 7.85, 46.89], [-2.7, 8.1, 46.67], [-5.39, 6.54, 46.04], [-4.16, 5.75, 45.03], [-2.68, 8.12, 44.85], [-3.94, 8.86, 43.89], [-4.11, 5.83, 43.14], [-4.75, 7.57, 43.07], [-6.06, 5.47, 42.94], [-4.2, 5.68, 41.2], [-0.55, 0.47, 41.04], [-6.15, 5.32, 41.03], [-3.43, 6.94, 40.2], [-4.69, 7.68, 39.23], [-6.08, 5.44, 39.16], [-4.86, 4.62, 38.19], [-4.62, 7.79, 37.36], [-2.76, 7.99, 37.34], [0.89, 2.78, 37.19], [-4.71, 7.64, 35.44], [-6.03, 5.53, 35.29], [-4.17, 5.73, 35.27], [-3.93, 8.9, 34.44], [-2.71, 8.08, 33.47], [-4.1, 5.84, 33.4], [-5.37, 6.58, 32.43], [-5.54, 3.54, 31.61], [-6.17, 5.29, 31.59], [-4.59, 7.84, 31.44], [-2.73, 8.05, 29.68], [0.94, 2.84, 29.58], [-4.68, 7.7, 29.5], [-4.85, 4.65, 28.69], [-6.12, 5.38, 27.73], [-4.64, 7.8, 27.62], [1.57, 3.89, 26.61], [-6.02, 5.46, 25.85], [0.69, 2.54, 25.96], [-0.57, 0.5, 25.54]], "relaxed_positions_A": [[-3.56, 5.7, 6.85], [-0.98, 3.6, 6.84], [0.31, 4.65, 7.82], [-3.42, 6.98, 7.59], [-4.66, 6.71, 8.46], [0.09, 2.6, 8.47], [-6.27, 5.02, 9.17], [1.71, 4.28, 9.18], [1.45, 2.33, 9.93], [-0.0, 0.0, 9.97], [-0.15, 1.22, 10.74], [-4.4, 8.08, 10.73], [0.47, 3.43, 11.35], [-5.03, 5.88, 11.35], [-3.42, 6.98, 12.14], [0.31, 4.65, 12.14], [-0.86, 4.25, 12.92], [-3.7, 5.05, 12.92], [-4.84, 7.38, 13.55], [0.28, 1.93, 13.55], [-4.56, 9.3, 14.33], [1.45, 2.33, 14.33], [1.29, 3.55, 15.12], [-5.85, 5.75, 15.12], [-3.26, 5.75, 15.75], [-1.3, 3.55, 15.75], [0.31, 4.65, 16.53], [-3.42, 6.98, 16.53], [-4.59, 6.58, 17.32], [0.03, 2.72, 17.32], [-6.29, 5.05, 17.94], [1.73, 4.25, 17.94], [-6.01, 6.98, 18.73], [-4.56, 9.3, 18.73], [-0.16, 1.23, 19.51], [-4.4, 8.08, 19.51], [0.47, 3.42, 20.14], [-5.04, 5.88, 20.16], [-3.42, 6.98, 20.93], [0.31, 4.65, 20.9], [-0.87, 4.26, 21.68], [-3.67, 5.05, 21.72], [-4.77, 7.27, 22.39], [0.21, 1.96, 22.37], [2.82, 4.6, 23.1], [1.42, 2.29, 23.18], [1.39, 3.57, 23.84], [-6.05, 5.68, 23.95], [-1.28, 1.04, 6.85], [-3.26, 8.26, 6.84], [-4.87, 4.65, 7.82], [-1.14, 2.32, 7.59], [-2.38, 2.06, 8.46], [-2.19, 7.25, 8.47], [-1.09, 5.02, 9.17], [-3.47, 4.28, 9.18], [-3.73, 2.33, 9.93], [-2.28, 4.65, 9.97], [-2.43, 5.87, 10.74], [-2.12, 3.43, 10.73], [-4.71, 3.43, 11.35], [0.15, 5.88, 11.35], [-1.14, 2.33, 12.14], [-4.87, 4.65, 12.14], [-6.04, 4.25, 12.92], [1.48, 5.05, 12.92], [-2.56, 2.72, 13.55], [-2.0, 6.58, 13.55], [-2.28, 4.65, 14.33], [-0.83, 6.98, 14.33], [-3.89, 3.55, 15.12], [-0.67, 5.75, 15.12], [-0.98, 1.1, 15.75], [-3.58, 8.21, 15.75], [-4.87, 4.65, 16.53], [-1.14, 2.33, 16.53], [-2.31, 1.93, 17.32], [-2.25, 7.38, 17.32], [-1.11, 5.05, 17.94], [-3.45, 4.25, 17.94], [-0.83, 6.98, 18.73], [-2.28, 4.65, 18.73], [-2.43, 5.88, 19.52], [-2.12, 3.42, 19.51], [-4.7, 3.43, 20.16], [0.16, 5.87, 20.14], [-1.14, 2.32, 20.92], [-4.87, 4.65, 20.95], [-6.07, 4.26, 21.72], [1.49, 5.04, 21.69], [-2.49, 2.69, 22.36], [-2.07, 6.69, 22.39], [-2.2, 4.7, 23.07], [-3.7, 2.36, 23.17], [-3.66, 3.62, 23.96], [-0.79, 5.73, 23.83], [-1.23, 2.13, 46.97], [0.4, 4.75, 46.94], [2.28, 4.99, 46.71], [-0.42, 3.43, 46.08], [0.81, 2.64, 45.08], [2.29, 5.01, 44.89], [1.03, 5.76, 43.94], [0.86, 2.73, 43.18], [0.22, 4.47, 43.12], [-1.08, 2.37, 42.99], [0.77, 2.58, 41.24], [-3.03, 2.02, 41.09], [-1.18, 2.22, 41.07], [1.55, 3.83, 40.25], [0.28, 4.57, 39.28], [-1.11, 2.33, 39.21], [0.11, 1.52, 38.23], [0.36, 4.68, 37.41], [2.21, 4.88, 37.39], [-1.6, 4.33, 37.24], [0.27, 4.54, 35.49], [-1.05, 2.43, 35.34], [0.8, 2.63, 35.32], [1.04, 5.79, 34.49], [2.26, 4.98, 33.52], [0.87, 2.74, 33.45], [-0.39, 3.48, 32.48], [-0.56, 0.44, 31.65], [-1.2, 2.19, 31.63], [0.38, 4.73, 31.48], [2.25, 4.94, 29.73], [-1.57, 4.38, 29.6], [0.29, 4.58, 29.55], [0.16, 1.54, 28.77], [-1.14, 2.29, 27.87], [0.34, 4.66, 27.67], [-0.91, 5.41, 26.66], [-1.12, 2.32, 26.08], [-1.68, 4.13, 25.65], [-2.94, 2.08, 25.95], [-3.72, 3.68, 46.97], [-2.09, 6.3, 46.94], [-0.21, 6.54, 46.71], [-2.91, 4.98, 46.08], [-1.67, 4.19, 45.08], [-0.2, 6.56, 44.89], [-1.46, 7.31, 43.94], [-1.62, 4.28, 43.18], [-2.26, 6.02, 43.12], [-3.57, 3.92, 42.99], [-1.71, 4.13, 41.24], [-5.52, 3.57, 41.09], [-3.67, 3.77, 41.07], [-0.94, 5.39, 40.25], [-2.2, 6.12, 39.28], [-3.59, 3.88, 39.21], [-2.37, 3.07, 38.23], [-2.13, 6.23, 37.41], [-0.28, 6.43, 37.39], [-4.08, 5.88, 37.24], [-2.22, 6.09, 35.49], [-3.54, 3.98, 35.34], [-1.69, 4.18, 35.32], [-1.44, 7.34, 34.49], [-0.22, 6.53, 33.52], [-1.61, 4.29, 33.45], [-2.88, 5.03, 32.48], [-3.05, 1.99, 31.65], [-3.68, 3.74, 31.63], [-2.1, 6.28, 31.48], [-0.26, 6.48, 29.73], [-4.05, 5.94, 29.57], [-2.2, 6.13, 29.55], [-2.39, 3.1, 28.77], [-3.62, 3.86, 27.77], [-2.14, 6.2, 27.66], [-3.4, 6.97, 26.7], [-3.67, 3.82, 25.88], [-4.14, 5.67, 25.79], [-5.56, 3.61, 25.77], [-6.21, 5.23, 46.97], [-4.57, 7.85, 46.94], [-2.69, 8.09, 46.71], [-5.39, 6.53, 46.08], [-4.16, 5.74, 45.08], [-2.68, 8.11, 44.89], [-3.94, 8.86, 43.94], [-4.11, 5.83, 43.18], [-4.75, 7.57, 43.12], [-6.06, 5.47, 42.99], [-4.2, 5.68, 41.24], [-0.55, 0.47, 41.09], [-6.15, 5.32, 41.07], [-3.43, 6.94, 40.25], [-4.69, 7.67, 39.28], [-6.08, 5.43, 39.21], [-4.86, 4.62, 38.23], [-4.62, 7.78, 37.41], [-2.76, 7.99, 37.39], [0.89, 2.78, 37.24], [-4.71, 7.64, 35.49], [-6.03, 5.53, 35.34], [-4.17, 5.73, 35.32], [-3.93, 8.89, 34.49], [-2.71, 8.08, 33.52], [-4.1, 5.84, 33.45], [-5.37, 6.58, 32.48], [-5.54, 3.54, 31.65], [-6.17, 5.29, 31.63], [-4.59, 7.83, 31.48], [-2.73, 8.04, 29.72], [0.94, 2.83, 29.61], [-4.68, 7.69, 29.55], [-4.85, 4.65, 28.73], [-6.12, 5.38, 27.76], [-4.64, 7.79, 27.66], [1.57, 3.89, 26.66], [-6.04, 5.46, 25.88], [0.69, 2.54, 25.98], [-0.56, 0.5, 25.6]], "largest_force_eV_per_A": 0.068}, "notes_on_the_results": {"warnings": ["Alone, the slab of NbBO₄ has rearranged, moving an atom of O by 1.2 Å. Its bare levels are that slab's, and the work is measured against it.", "The method joins the film to the table's slab again only where under 0.5 J/m² of work is left, so this joined cell is the search's own, and may not be the lowest. A lower one would have a higher work, and could have another line-up and dipole.", "The comparison with measurements had each search's own bare slabs and joined cell, so it doesn't test a work that is found this way."]}, "run_times": ["structure search with the learned potential PET-MAD and D3 (216 atoms): 609 s on 16 vCPUs (AMD EPYC).", "r²SCAN+rVV10 potentials and edges of a bulk crystal in our DFT code, 2 runs (10 to 12 atoms): 5 to 6 s each on 16 vCPUs (AMD EPYC, Intel Xeon).", "HSE06 band edges of a bulk crystal in our DFT code, 2 runs (10 to 12 atoms): 11 to 27 s each on 16 vCPUs (AMD EPYC, Intel Xeon).", "r²SCAN+rVV10 relaxation of a slab in our DFT code, 3 runs (96 to 216 atoms): 68 to 562 s each on 16 vCPUs (Intel Xeon).", "r²SCAN+rVV10 single point of a slab in our DFT code, 3 runs (96 to 216 atoms): 67 to 398 s each on 16 vCPUs (Intel Xeon).", "r²SCAN+rVV10 single point of the table's slab in our DFT code (96 atoms): 57 s on 16 vCPUs (AMD EPYC).", "HSE06 band edges of NbBO₄, at listed points and over the zone, in our DFT code (12 atoms): 21 s on 16 vCPUs (AMD EPYC).", "HSE06 band edges of Al₂O₃, at listed points and over the zone, in our DFT code (10 atoms): 12 s on 16 vCPUs (Intel Xeon)."]}